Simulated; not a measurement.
{"formula": "Cd2P2O7·2H2O", "space_group": "P-1", "property": "effective masses", "method": {"name": "r²SCAN without spin–orbit coupling or phonons, as the bare bands' conductivity masses, averaged over each edge's carriers at 300 K", "program": "The DFT code and BoltzTraP2 26.3.1", "known_error": "We have no test on bands as narrow as its holes', whose masses depend strongly on the functional, and whose real carriers often hop as small polarons, while in our tests the electrons' masses of 12 semiconductors were 8% off HSE06's."}, "notes": ["A carrier's mass is the harmonic mean over directions.", "The distance to the next band is the least at one k-point, among the states within 0.1 eV of the edge.", "Values are capped at 50 mₑ. A heavier mass is only rough, and the interpolation's noise can make it far too light.", "Coordinates of k are in the reciprocal axes of the conventional cell.", "The remaining notes are on the crystal's structure and ground state.", "The gap in r²SCAN is typically 20 to 30% too narrow, by our tests."], "structure": {"cell": {"a": 6.591, "b": 7.322, "c": 8.018, "alpha": 84.87, "beta": 76.38, "gamma": 72.57}, "sites": [["Cd", "2i", 0.1967, 0.2415, 0.0144], ["Cd", "2i", 0.2477, 0.6367, 0.2519], ["H", "2i", 0.1577, 0.2786, 0.5192], ["H", "2i", 0.1745, 0.0479, 0.356], ["H", "2i", 0.178, 0.101, 0.6428], ["H", "2i", 0.4078, 0.9794, 0.243], ["P", "2i", 0.2335, 0.5167, 0.6851], ["P", "2i", 0.3261, 0.7943, 0.8561], ["O", "2i", 0.0021, 0.5327, 0.7888], ["O", "2i", 0.091, 0.1747, 0.5622], ["O", "2i", 0.1471, 0.7647, 0.007], ["O", "2i", 0.2548, 0.9919, 0.2441], ["O", "2i", 0.2618, 0.4756, 0.4991], ["O", "2i", 0.2736, 0.724, 0.6896], ["O", "2i", 0.3145, 0.0045, 0.8163], ["O", "2i", 0.3949, 0.3717, 0.7753], ["O", "2i", 0.448, 0.3236, 0.1259]], "relaxed_in": "r²SCAN", "starting_structure": "a guess, made by putting other elements into another crystal's structure, and relaxing or resizing it with learned potentials"}, "values": {"electron_mass_mₑ": 0.48, "electron_masses_by_direction_mₑ": {"at 7° from the normal to the bc plane": 0.46, "at 9° from [011]": 0.47, "at 12° from [01−1]": 0.5}, "electron_density_of_states_mass_mₑ": 0.47, "effective_density_of_conduction_states_at_300_K_per_cm3": 8.1e+18, "conduction_bottom_at": "Γ", "distance_to_the_next_conduction_band_eV": 2.11, "hole_mass_mₑ": 13, "hole_masses_by_direction_mₑ": {"at 9° from the normal to the bc plane": 6.8, "at 19° from the normal to the ab plane": 14, "at 20° from b": "over 50"}, "hole_density_of_states_mass_mₑ": 12, "effective_density_of_valence_states_at_300_K_per_cm3": 1e+21, "valence_top_at": "zone-boundary point k = (0.5, 0.5, 0.5)", "distance_to_the_next_valence_band_eV": 0.01}, "ground_state": {"method": "r²SCAN", "program": "dft", "energy_above_hull_meV_per_atom": 0, "magnetic_order": "none"}, "notes_on_the_results": {"notes": ["Holes, whose edge lies at the zone-boundary point k = (0.5, 0.5, 0.5): 6.78 mₑ at 9° from the normal to the bc plane, 14.2 at 19° from the normal to the ab plane and 56 at 20° from b, with a harmonic mean of 12.7. Their density-of-states mass, with all bands and valleys, is 11.9 mₑ. At the edge's own wavevector, the next band lies 0.19 eV lower. Among the states within 0.1 eV of the edge, that vertical distance falls to about 0.01 eV."]}, "run_times": {"this_property": ["r²SCAN single point with band energies, 5 runs (34 atoms, 36 k-points): from 26 s (bands at 86 k-points) to 65 s (bands at 320 k-points) on 16 vCPUs (Intel Xeon), summing to 3.6 min.", "BoltzTraP2, band interpolation and Boltzmann transport (34 atoms, 6 bands, 568 irreducible k-points): 7 s on 4 vCPUs (Intel Xeon).", "Together these used 58 vCPU-minutes."]}}